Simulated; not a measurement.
{"property": "segregation of a dopant, solute or vacancy to a planar fault", "host": "GaN", "host_structure": "wurtzite", "fault": "I1 stacking fault on (0 0 0 1)", "guest": "B on a site of Ga, neutral", "series": ["Guests on sites of Ga at the I1 stacking fault on (0 0 0 1) in wurtzite GaN"], "definition": "A segregation energy is that of the cell with the guest at a site, less that with it at the reference, 11.3 Å from the fault's middle. A negative one means that the fault binds the guest. The record is for this charge alone, which needn't be the stable one.", "method": "r²SCAN, with plane waves and PAW, in a fixed periodic cell of 216 sites, in which the faults lie 23 Å apart and the guest 11.0 Å from its images. The learned potential PET-MAD, which knows no charge, relaxed 24 starts, with the guest or its neighbours pushed off each site. r²SCAN relaxed every atom, from each ideal site, shaken and without symmetry. The plane waves faded out smoothly about a cutoff of 510 eV, with Gaussian smearing of 0.01 eV, and energies are taken to zero width. The k-mesh was 2×2×1, shifted off Γ. The DFT code's search for lower electronic states ran on each final structure, and included magnetic ones. HSE06 and PBEsol repeated the main sites as single points on r²SCAN's structures, at 480 and 480 eV. The structures were scaled by 1.000 for PBEsol, which brings the pure host to that functional's own volume. There is no spin–orbit coupling, and no vibration or temperature. Neighbours are listed out to 2.37 Å, or to 1.22 times the nearest one's distance if that is more.", "known_errors": "No segregation energy has been checked against a measurement. Wider or longer cells moved ten guests' energies by 0.003 eV (3%) on average, and at most by 0.019. A search with about three times the starts, and harder shakes, changed one of 32 cases drawn at random by over 0.01 eV: an interstitial H, by 0.08. None of those guests had a lone pair.", "segregation_energy_on_the_site_nearest_the_fault's_middle_eV": {"r2SCAN": -0.012, "HSE06": -0.004, "PBEsol": -0.016}, "agreement": "A method is within 0.01 of zero, so the sign is unsure. They span 0.012, or 112% of their mean size.", "sites": [{"height_ang": -0.98, "segregation_energy_eV": {"r2SCAN": -0.012, "HSE06": -0.004, "PBEsol": -0.016}, "r2SCAN": {"without_the_guest": {"stacking": "cubic", "neighbours_ang": "3 N at 1.946, 1 N at 1.955", "bader_charge_e": 1.66}, "neighbours_ang": "4 N at 1.667", "move_off_the_site_ang": 0.01, "bader_charge_e": 2.19, "gap_on_a_mesh_that_misses_the_band_edges_eV": 3.08}}, {"height_ang": 1.62, "segregation_energy_eV": {"r2SCAN": 0.003, "HSE06": 0.006, "PBEsol": 0.004}, "r2SCAN": {"without_the_guest": {"stacking": "hexagonal", "neighbours_ang": "3 N at 1.947, 1 N at 1.953", "bader_charge_e": 1.66}, "neighbours_ang": "4 N at 1.669", "move_off_the_site_ang": 0.01, "bader_charge_e": 2.18, "gap_on_a_mesh_that_misses_the_band_edges_eV": 3.06}}, {"height_ang": -3.57, "segregation_energy_eV": {"r2SCAN": -0.007}, "r2SCAN": {"without_the_guest": {"stacking": "hexagonal", "neighbours_ang": "3 N at 1.946, 1 N at 1.953", "bader_charge_e": 1.67}, "neighbours_ang": "4 N at 1.668", "move_off_the_site_ang": 0.0, "bader_charge_e": 2.19, "gap_on_a_mesh_that_misses_the_band_edges_eV": 3.08}}, {"height_ang": 4.21, "segregation_energy_eV": {"r2SCAN": 0.0}, "r2SCAN": {"without_the_guest": {"stacking": "hexagonal", "neighbours_ang": "3 N at 1.946, 1 N at 1.953", "bader_charge_e": 1.67}, "neighbours_ang": "3 N at 1.667, 1 N at 1.672", "move_off_the_site_ang": 0.01, "bader_charge_e": 2.19, "gap_on_a_mesh_that_misses_the_band_edges_eV": 3.06}}, {"height_ang": 9.39, "segregation_energy_eV": {"r2SCAN": 0.0}, "r2SCAN": {"without_the_guest": {"stacking": "hexagonal", "neighbours_ang": "3 N at 1.946, 1 N at 1.953", "bader_charge_e": 1.67}, "neighbours_ang": "4 N at 1.669", "move_off_the_site_ang": 0.01, "bader_charge_e": 2.19, "gap_on_a_mesh_that_misses_the_band_edges_eV": 3.05}}, {"height_ang": -11.35, "role": "the reference", "stands_at_eV": 0.0, "r2SCAN": {"without_the_guest": {"stacking": "hexagonal", "neighbours_ang": "3 N at 1.946, 1 N at 1.953", "bader_charge_e": 1.67}, "neighbours_ang": "3 N at 1.667, 1 N at 1.672", "move_off_the_site_ang": 0.01, "bader_charge_e": 2.19, "gap_on_a_mesh_that_misses_the_band_edges_eV": 3.05}}], "change_in_the_fault's_energy_for_each_percent_of_those_sites_mJ_per_m2": {"about": "It's an estimate for dilute guests spread at random, with no segregation. One part sums the energies on the 4 atomic planes of Ga nearest the fault, and is uncertain by about 0.4, from the reference alone. The other is from the fault's own stress, as each per cent changes the lattice by −0.192%, taken as alike along all axes.", "r2SCAN": -0.6, "its_parts": {"from_the_sites": -0.3, "from_the_lattice": -0.3}}, "relaxation_volume_at_the_reference_from_the_cell's_pressure_r2SCAN_ang3": -13.1, "clean_fault_r2SCAN": {"energy_mJ_per_m2": 25.0, "expansion_along_the_normal_ang": 0.005, "volume_for_each_site_ang3": 11.38}, "perfect_crystal_r2SCAN": {"space_group": "P6_3mc (186)", "unstrained_cell_to_which_the_indices_refer": {"a_ang": 3.184, "b_ang": 3.184, "c_ang": 5.184, "alpha": 90.0, "beta": 90.0, "gamma": 120.0}, "bulk_modulus_at_fixed_shape_and_sites_GPa": 197, "unstrained_gap_eV": 2.37}, "structures_r2SCAN": {"about": "The atoms are those nearest the guest, in Å from it, with z along the fault's normal.", "cell_ang": [[9.551, -5.514, 0.0], [0.0, 11.029, 0.0], [-1.592, 0.919, 23.334]], "at_a_height_of_-0.98_ang": ["B 0.000 0.000 0.000", "N -1.361 -0.786 -0.553", "N 1.362 -0.786 -0.553", "N 0.000 1.573 -0.553", "N 0.000 0.000 1.668", "Ga 0.000 -1.800 2.518", "Ga 1.559 0.900 2.518", "Ga -1.559 0.900 2.518", "Ga 1.544 -0.891 -2.537", "Ga -1.543 -0.891 -2.537", "Ga 0.000 1.782 -2.537", "Ga 1.564 2.689 -0.001", "Ga 3.110 0.010 -0.001", "Ga -1.546 -2.698 -0.001", "Ga 1.547 -2.698 -0.001", "Ga -3.110 0.010 -0.001", "Ga -1.563 2.689 -0.001", "N 0.000 0.000 -3.267"], "at_the_reference": ["B 0.000 0.000 0.000", "N -1.362 -0.786 -0.554", "N 1.362 -0.786 -0.554", "N 0.000 1.573 -0.554", "N 0.000 0.000 1.672", "Ga -1.559 -0.900 2.513", "Ga 1.559 -0.900 2.513", "Ga 0.000 1.800 2.513", "Ga -1.544 -0.892 -2.538", "Ga 1.544 -0.892 -2.539", "Ga 0.000 1.783 -2.538", "Ga 1.570 2.686 -0.001", "Ga 3.111 0.017 -0.001", "Ga -1.541 -2.702 -0.001", "Ga 1.541 -2.702 -0.001", "Ga -3.111 0.017 -0.001", "Ga -1.570 2.686 -0.001", "N 0.000 0.000 -3.267"]}, "run_times": ["r²SCAN relaxation of the perfect crystal, in the DFT code (4 atoms): 12 s on 8 vCPUs (AMD EPYC).", "r²SCAN relaxation of a fault, with single points of it and of the perfect crystal, in the DFT code (18 atoms): 34 s on 16 vCPUs (AMD EPYC).", "a search of a guest's sites and forms on the learned potential PET-MAD (216 atoms): 133 s on 16 vCPUs (AMD EPYC).", "r²SCAN runs of the wide cell without a guest, in the DFT code, 2 runs (216 atoms): 27 to 105 s each on 16 vCPUs (AMD EPYC, Intel Xeon).", "r²SCAN relaxation and single point of a guest at one site, in the DFT code, 6 runs (216 atoms): 502 to 1,295 s each on 16 vCPUs (Intel Xeon).", "HSE06 single points on r²SCAN's structures, in the DFT code (216 atoms): 3,477 s on 32 vCPUs (AMD EPYC 9755).", "PBEsol search for the perfect crystal's volume, in the DFT code (4 atoms): 4 s on 8 vCPUs (AMD EPYC).", "PBEsol single points on r²SCAN's structures, in the DFT code, 3 runs (216 atoms): 191 to 200 s each on 16 vCPUs (Intel Xeon 6975P-C)."]}